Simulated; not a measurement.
{"subject": "a clean grain boundary", "material": "NiAl (CsCl type)", "boundary": "Σ25 (534)[11-2] symmetric tilt boundary", "method": "Plane-wave PAW DFT in our DFT code, at 0 K, without vibrations or spin–orbit coupling. The cell is a periodic bicrystal of 120 atoms, with two equivalent boundaries about 12 Å apart. r²SCAN relaxed its atoms (to 0.01 eV/Å, from a shaken start in place of the program's test for saddles) and its third vector, with the other two held at r²SCAN's bulk lattice. The boundary's energy is the bicrystal's excess over the perfect crystal, on the same k-points in the plane. The work of separation is the energy to part one boundary into two faces in the same repeat, so it has no plastic work and no larger reconstruction. The faces are as the cut leaves them, and may keep part of the boundary. r²SCAN relaxed the faces on a coarser mesh, and their energy is on the bicrystal's. The values in PBEsol and RPBE are single points on r²SCAN's structures, scaled evenly to each method's own bulk volume. The bicrystal's mesh has 58 k-points, a Gaussian smearing of 0.15 eV is extrapolated to none, and the smooth cutoff's middle is 480 eV in r²SCAN, 450 eV in PBEsol and 450 eV in RPBE. The search for lower electronic states was on for these energies.", "search": "Potentials only proposed the structures. 3,271 trials, many with annealing, varied the grains' slide and the boundary's number of atoms, in repeats of up to 2 coincidence cells, at the crystal's own composition. Most ran on the learned potential NEP89, and the learned potential PET-MAD ranked the best. The first two searches, which were independent, ended on the same energy. r²SCAN relaxed 5 candidates, and this is the lowest that ended soundly, or the simplest within 0.003 J/m² plus 0.7% of it. The cut is the weakest that the potential found among 114 flat and wavy ones, with the two weakest compared in r²SCAN.", "lab_check": "Our energies of conducting compounds' boundaries have no lab check, as we found no usable measurement.", "our_tests": "These are of samples from all our crystals. Of 62 boundaries searched again, about three times as long and from other seeds, 4 fell by 3 to 5% in energy and no other by over 1%. In 30, grains 1.7 times as thick changed the energy by 1.3% on average (at most 6.5%), and the excess volume by 0.03 Å (10% of its mean). Relaxing 13 again, with no symmetry and the program's own tolerances and test for saddles, left 12 within 0.5%, while one grain of the other transformed. On six, VASP's r²SCAN was within 3% of our DFT code's in the work of separation, and in the energy within 4%, or 0.003 J/m² for a twin of 0.02.", "doubts": ["Its work of separation is an upper bound, as a larger repeat or a further search may find a weaker cut.", "Some of these results are doubtful; see the notes after them."], "geometry": {"relation": "The upper grain is the lower one turned by 180° about the boundary's normal.", "disorientation_deg": 51.7, "lower_grain's_directions": {"x": "[11-2]", "y": "[-571]"}, "r²SCAN_lattice_constants_A": [2.864, 2.864, 2.864], "in_series": ["symmetric tilt about [11-2], at 156.9° (the tilt angle, which is 0° on (1-10))"]}, "boundary_energy_J_m2": {"r²SCAN": 1.181, "PBEsol": 1.086, "RPBE": 0.972}, "work_of_separation_J_m2": {"r²SCAN": 3.42, "PBEsol": 3.59, "RPBE": 2.78}, "agreement": "The methods agree on the sign of the boundary's energy, and span 18% of r²SCAN's value. The methods agree on the sign of the work of separation, and span 24% of r²SCAN's value.", "r²SCAN_form": {"about": "A bond joins unlike atoms within 3.1 Å, so any between like atoms go uncounted. An atom is disturbed if its nearest shells, of twelve or more atoms, lie, as a root mean square, over a tenth of the shortest bond from their places in either grain. A hole's radius is the distance from its middle to the nearest nucleus. Counts are for one boundary.", "excess_volume_A3_per_A2": 0.29, "repeat_in_coincidence_cells": 1, "repeat's_area_A2": 58.0, "the_boundary's_plane_is": "no mirror or glide plane", "disturbed_atoms_per_nm2": 44.8, "net_bonds_missing_per_nm2": 19.0, "bonds_cut_in_separation_per_nm2": 25.9, "shortest_distances_A": {"bicrystal": {"Al–Al": 2.65, "Al–Ni": 2.3, "Ni–Ni": 2.39}, "bulk": {"Al–Al": 2.86, "Al–Ni": 2.48, "Ni–Ni": 2.86}}, "roomiest_hole's_radius_A": {"bicrystal": 1.94, "bulk": 1.6}}, "r²SCAN_sites": {"about": "The 12 most disturbed of the boundary's unlike sites, and then the bulk's.", "columns": ["element", "height_over_the_boundary_A", "in_each_repeat", "bonds", "shortest_bond_A", "mean_bond_A", "voronoi_volume_A3", "bader_charge_e"], "rows": [["Ni", 0.34, 1, 6, 2.3, 2.5, 11.6, -1.44], ["Al", -0.9, 1, 8, 2.37, 2.54, 12.8, 1.79], ["Al", -0.79, 1, 7, 2.32, 2.5, 12.3, 1.74], ["Ni", 0.29, 1, 7, 2.33, 2.51, 11.6, -1.7], ["Al", -1.2, 1, 8, 2.48, 2.57, 13.4, 1.76], ["Ni", -0.95, 1, 6, 2.31, 2.37, 11.1, -2.14], ["Al", 0.51, 1, 6, 2.42, 2.58, 13.0, 1.41], ["Ni", 0.27, 1, 6, 2.42, 2.54, 12.5, -1.17], ["Ni", -2.07, 1, 7, 2.36, 2.49, 11.7, -1.82], ["Al", -0.16, 1, 5, 2.37, 2.46, 13.7, 1.46], ["Ni", -1.11, 1, 9, 2.46, 2.63, 13.4, -1.74], ["Al", 1.35, 1, 8, 2.31, 2.49, 12.0, 1.85], ["Ni", "bulk", null, 8, 2.48, 2.48, 11.7, -1.94], ["Al", "bulk", null, 8, 2.48, 2.48, 11.7, 1.94]]}, "r²SCAN_other_forms": [{"repeat_in_coincidence_cells": 2, "boundary_energy_J_m2": 1.232, "excess_volume_A3_per_A2": 0.31}, {"repeat_in_coincidence_cells": 2, "boundary_energy_J_m2": 1.247, "excess_volume_A3_per_A2": 0.38}], "r²SCAN_structure": {"about": "The relaxed bicrystal, in Cartesian Å. One boundary lies at z = 12.44, and the other at about 0.", "cell": [[7.015, 0.0, 0.0], [-2.338, 8.267, 0.0], [0.0, 0.0, 24.886]], "atoms": ["Ni 1.13 7.21 0.27", "Ni 0.01 0.81 0.29", "Ni 2.37 4.96 0.34", "Al 5.87 2.93 0.51", "Al 2.37 1.03 0.78", "Al 3.39 7.18 1.35", "Al 0.07 5.27 1.52", "Ni 1.10 3.04 1.53", "Ni 4.65 1.13 1.67", "Al 3.49 3.38 1.90", "Ni -1.18 7.37 1.90", "Al -0.04 1.23 2.58", "Ni 2.25 5.42 2.70", "Al 1.10 7.57 2.81", "Ni 5.83 3.41 2.92", "Al 4.67 5.57 3.18", "Ni 2.36 1.49 3.26", "Ni 3.43 7.69 3.73", "Al 1.13 3.60 3.82", "Ni -0.06 5.76 4.03", "Al 4.65 1.61 4.10", "Al -1.20 7.89 4.42", "Ni 3.54 3.78 4.45", "Ni -0.05 1.75 4.95", "Al 2.28 5.90 5.00", "Ni 1.10 8.07 5.26", "Al 5.83 3.93 5.34", "Ni 4.67 6.09 5.64", "Al 2.32 1.96 5.71", "Al 3.43 8.19 6.15", "Ni 1.13 4.07 6.25", "Ni 4.64 2.09 6.53", "Al -0.04 6.23 6.54", "Ni 1.12 0.12 6.82", "Al 3.50 4.26 6.91", "Al -0.06 2.24 7.36", "Ni 2.26 6.37 7.43", "Al 3.44 0.26 7.73", "Ni -1.17 4.39 7.79", "Al 4.66 6.56 8.07", "Ni 2.32 2.46 8.13", "Ni 5.74 0.42 8.61", "Al 1.12 4.57 8.67", "Al 4.64 2.58 8.98", "Ni -0.02 6.71 9.05", "Al 1.12 0.59 9.22", "Ni 3.54 4.75 9.31", "Ni -0.10 2.69 9.80", "Al 2.26 6.88 9.86", "Ni 3.44 0.80 10.12", "Al -1.19 4.89 10.21", "Ni 4.67 7.07 10.37", "Al 2.31 2.95 10.51", "Al 5.70 0.81 11.25", "Ni 0.99 5.12 11.34", "Ni 4.63 3.09 11.44", "Ni 1.13 1.14 11.49", "Al -0.03 7.35 11.54", "Al 3.43 5.28 11.65", "Al -0.05 3.04 12.29", "Ni 3.54 1.06 12.71", "Ni 4.67 7.46 12.73", "Ni 2.31 3.31 12.78", "Al -1.19 5.34 12.96", "Al 2.31 7.24 13.23", "Al 1.29 1.08 13.79", "Al 4.61 3.00 13.96", "Ni 3.58 5.23 13.97", "Ni 0.03 7.13 14.11", "Al 1.19 4.89 14.34", "Ni 5.86 0.90 14.35", "Al 4.71 7.04 15.02", "Ni 2.42 2.85 15.14", "Al 3.58 0.70 15.25", "Ni -1.15 4.86 15.36", "Al 0.00 2.69 15.63", "Ni 2.31 6.77 15.70", "Ni 1.25 0.58 16.17", "Al 3.55 4.67 16.27", "Ni 4.73 2.50 16.47", "Al 0.03 6.66 16.54", "Al 5.88 0.38 16.86", "Ni 1.14 4.49 16.89", "Ni 4.73 6.52 17.39", "Al 2.40 2.37 17.45", "Ni 3.58 0.20 17.71", "Al -1.15 4.33 17.78", "Ni 0.00 2.18 18.08", "Al 2.36 6.31 18.15", "Al 1.24 0.07 18.59", "Ni 3.55 4.19 18.69", "Ni 0.04 6.18 18.98", "Al 4.72 2.04 18.98", "Ni 3.56 8.14 19.26", "Al 1.18 4.01 19.35", "Al 4.73 6.03 19.80", "Ni 2.42 1.90 19.87", "Al 1.23 8.00 20.17", "Ni 5.85 3.88 20.23", "Al 0.02 1.71 20.51", "Ni 2.36 5.81 20.57", "Ni -1.06 7.85 21.05", "Al 3.55 3.70 21.11", "Al 0.04 5.69 21.42", "Ni 4.70 1.56 21.49", "Al 3.55 7.67 21.66", "Ni 1.14 3.51 21.75", "Ni 4.78 5.58 22.25", "Al 2.42 1.39 22.30", "Ni 1.24 7.47 22.56", "Al 5.86 3.38 22.65", "Ni 0.01 1.20 22.82", "Al 2.37 5.31 22.95", "Al -1.02 7.46 23.69", "Ni 3.68 3.15 23.78", "Ni 0.04 5.17 23.88", "Ni 3.55 7.13 23.94", "Al 4.70 0.92 23.99", "Al 1.24 2.99 24.10", "Al 4.72 5.22 24.73"]}, "notes_on_the_results": {"doubts": ["With all its atoms free, the cleaved cell's thin grains or its second boundary changed, and r²SCAN's work of separation was 3.40 J/m². So the half of it around that boundary was held, which can leave the work a few per cent high.", "On the final mesh the cleaved cell has a force of 0.3 eV/Å left, counting its held atoms."]}, "run_times": ["search for the boundary's low forms, on the learned potential NEP89 (in LAMMPS) and the learned potential PET-MAD, 4 runs: 1,300 to 1,657 s each on 16 vCPUs (AMD EPYC, Intel Xeon).", "r²SCAN relaxation of the bulk, in our DFT code (2 atoms): 13 s on 16 vCPUs (AMD EPYC).", "r²SCAN relaxation of one form of the boundary, with single points of it and of the perfect crystal, in our DFT code, 2 runs (120 atoms): 349 to 588 s each on 16 vCPUs (AMD EPYC).", "r²SCAN relaxation of one form of the boundary, with single points of it and of the perfect crystal, in our DFT code, 3 runs (132 to 232 atoms): 394 to 662 s each on 32 vCPUs (AMD EPYC).", "r²SCAN single points of the bicrystal and the perfect crystal, in our DFT code, 3 runs (120 to 232 atoms): 386 to 1,324 s each on 32 vCPUs (AMD EPYC).", "search for the weakest cut, on the learned potential PET-MAD, 2 runs (120 atoms): 83 to 86 s each on 16 vCPUs (AMD EPYC).", "r²SCAN relaxation and single point of the cleaved cell, in our DFT code, 4 runs (120 atoms): 782 to 844 s each on 32 vCPUs (AMD EPYC).", "PBEsol relaxation of the bulk, in our DFT code (2 atoms): 12 s on 16 vCPUs (AMD EPYC).", "PBEsol single points of the bicrystal and the perfect crystal, in our DFT code (120 atoms): 476 s on 16 vCPUs (AMD EPYC).", "PBEsol single point of the cleaved cell, in our DFT code (120 atoms): 339 s on 32 vCPUs (AMD EPYC).", "RPBE relaxation of the bulk, in our DFT code (2 atoms): 17 s on 16 vCPUs (AMD EPYC).", "RPBE single points of the bicrystal and the perfect crystal, in our DFT code (120 atoms): 1,166 s on 16 vCPUs (AMD EPYC).", "RPBE single point of the cleaved cell, in our DFT code (120 atoms): 393 s on 32 vCPUs (AMD EPYC)."]}